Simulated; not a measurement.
{"material": "P-3m1 Ge₂Sb₂Te₅(0001) on P-3m1 PtS₂(0001)", "family": "junctions of semiconductors and insulators", "design": {"substrate": "PtS2", "film": "Ge2Sb2Te5", "fit": 1}, "method": "One abrupt interface between two stoichiometric slabs in vacuum, at 0 K, with the film strained to the substrate. Indices are on the axes of each space group's standard setting. Each crystal was relaxed beforehand in r²SCAN+rVV10 in VASP. The learned potential PET-MAD ranked its faces and endings, and with D3 chose the arrangement, and but for magnetic metals and some other magnets set the film's thinning and inner displacements and each slab's far face, which DFT holds as they are. r²SCAN+rVV10 in our DFT code (PAW, 480 eV, dipole correction) relaxed up to 6 Å on each side of the interface, and the same atoms of each slab alone, for up to three pairs of endings. The values are those of the pair with the highest work of separation less the cost of its two cuts, which is the potential's less what the bare slabs gain in DFT. Band edges are those of the unstrained bulk crystals in HSE06, plus any spin–orbit shift from r²SCAN in VASP, lined up by the atoms' potentials in each slab's middle, and followed to the interface along any field there.", "check_against_measurements": {"summary": "The valence offsets were compared with published measurements on 103 pairs, whatever face was measured, and the conduction offsets on 40, many of them derived from measured gaps. They were 0.91 and 0.93 eV off (root mean square). Half of the valence offsets were within 0.38 eV, but 19 missed by over 1 eV, and the worst by 3.9 eV. Sorted afterwards, those with a face that is said to be made neutral by a partly filled plane, or with a warning of a field, did no better than predicting no change, and those with a gap of over 6 eV were about 1.2 eV off. The work and the dipole are unchecked. About a fifth of the library was added after this comparison: most of its magnets, ordered alloys and semimetals, every crystal of over 24 atoms, and those with Pr, Nd or a noble gas.", "properties": {"valence offset": {"bar": "missed, with a mean error in a change of 0.92 eV, against a bar of 0.35 and 1.76 for predicting no change", "least_change_taken_as_resolved": "0.95 eV"}, "conduction offset": {"bar": "missed, with a mean error in a change of 0.70 eV, against a bar of 0.35 and 1.42 for predicting no change", "least_change_taken_as_resolved": "0.95 eV"}}}, "warnings": ["Spin–orbit coupling may close or invert Ge₂Sb₂Te₅'s gap, which these edges don't allow for, so they may be out by a few tenths of an eV.", "Ge₂Sb₂Te₅ is a small ordered cell, which stands for a crystal whose mixed atoms are usually disordered. Its gap and band edges may differ from a random one's by a few tenths of an eV.", "Nothing tests how far the two crystals would react in time, or whether this interface could be grown. Other faces, endings or oxygen contents can give very different values."], "caution": "Some of these results are doubtful; see the notes after them.", "substrate": {"formula": "PtS2", "space_group": "P-3m1", "lattice_lengths_A": [3.556, 3.556, 5.094], "face": "(0001)", "cells_in_the_ending": 1, "outer_planes_before_relaxing": "S, Pt at 1.2 Å, S at 2.5 Å", "on_the_relaxed_bare_face": "each element's outermost atom lies at a depth of 0.0 Å for S and 1.2 Å for Pt", "hse06_gap_eV": 1.2, "r2scan_rvv10_gap_without_spin_orbit_coupling_eV": 0.73, "spin_orbit_coupling_included": true, "bare_ionisation_energy_eV": 5.98, "bare_electron_affinity_eV": 4.78}, "film": {"formula": "Ge2Sb2Te5", "space_group": "P-3m1", "lattice_lengths_A": [4.243, 4.243, 17.33], "face": "(0001)", "cells_in_the_ending": 1, "outer_planes_before_relaxing": "Te, Sb at 1.7 Å", "on_the_relaxed_bare_face": "each element's outermost atom lies at a depth of 0.0 Å for Te, 1.8 Å for Sb and 5.6 Å for Ge", "note": "The lattice lengths are the unstrained crystal's, and the bare levels the strained film's.", "hse06_gap_eV": 0.33, "r2scan_rvv10_gap_without_spin_orbit_coupling_eV": 0.37, "spin_orbit_coupling_included": true, "bare_ionisation_energy_eV": 4.5, "bare_electron_affinity_eV": 4.17}, "fit": "3 cells of Ge₂Sb₂Te₅(0001) on 4 of PtS₂(0001), with [01-10] along [11-20], in 43.8 Å² and 114 atoms; the film is strained by −3.2% and −3.2% in the plane and +3.3% along its normal", "values": {"valence_offset_eV": 0.79, "conduction_offset_eV": -0.08, "work_of_separation_J_per_m2": 0.29, "shortest_distance_across_A": 3.45, "interface_dipole_eV": -0.69, "alignment": "between types I and II, as the two conduction edges are nearly level"}, "standard_errors": {"valence_offset_eV": 0.2, "conduction_offset_eV": 0.2, "interface_dipole_eV": 0.2}, "definitions": {"valence_offset_eV": "The film's valence edge less the substrate's.", "conduction_offset_eV": "The film's conduction edge less the substrate's.", "work_of_separation_J_per_m2": "The energy to part the interface into two relaxed slabs, with the film still strained.", "shortest_distance_across_A": "The shortest distance between an atom of the substrate and one of the film.", "interface_dipole_eV": "How far joining raises the film's levels against the substrate's, from where a common vacuum level puts them.", "standard_errors": "Rough allowances for tied endings, a field in a slab, charge in r²SCAN's bands or a semimetal's gap on the k-mesh. They aren't statistical, and leave out the method's own error."}, "search": ["the learned potential PET-MAD, with D3's dispersion, relaxed 32 placings, and has a work of separation of 0.34 J/m² for this one", "PtS₂ ends, before relaxing and in one cell of its face, in S, Pt at 1.2 Å, S at 2.5 Å", "Ge₂Sb₂Te₅ ends, before relaxing and in one cell of its face, in Te, Sb at 1.7 Å"], "other_endings": [], "bonding": "shortest distance across 3.45 Å (Te–S, the film's atom first); contacts within 1.17 times their covalent radii and 0.7 Å of both atoms' shortest: none", "structure": {"cell_A": [[7.112, 0.0, 0.0], [-3.556, 6.159, 0.0], [0.0, 0.0, 71.68]], "symbols": "S Pt S S Pt S S Pt S S Pt S S Pt S S Pt S S Pt S S Pt S S Pt S S Pt S S Pt S S Pt S S Pt S S Pt S S Pt S S Pt S S Pt S S Pt S S Pt S S Pt S Te Sb Te Ge Te Ge Te Sb Te Te Sb Te Ge Te Ge Te Sb Te Te Sb Te Ge Te Ge Te Sb Te Te Sb Te Ge Te Ge Te Sb Te Te Sb Te Ge Te Ge Te Sb Te Te Sb Te Ge Te Ge Te Sb Te", "substrate_atoms": 60, "positions_from_the_learned_potential_A": [[1.77, 1.02, 6.53], [3.55, 6.15, 7.76], [-0.0, 2.05, 8.97], [1.78, 1.03, 11.61], [0.0, 0.0, 12.83], [-0.0, 2.05, 14.06], [1.78, 1.03, 16.7], [0.0, 0.0, 17.93], [-0.0, 2.05, 19.15], [1.78, 1.03, 21.8], [0.0, 0.0, 23.02], [-0.0, 2.05, 24.25], [1.78, 1.02, 26.91], [0.0, 0.0, 28.13], [-0.0, 2.07, 29.35], [-0.0, 4.1, 6.53], [5.33, 3.07, 7.76], [-1.78, 5.13, 8.97], [-0.0, 4.11, 11.61], [-1.78, 3.08, 12.83], [-1.78, 5.13, 14.06], [-0.0, 4.11, 16.7], [-1.78, 3.08, 17.93], [-1.78, 5.13, 19.15], [-0.0, 4.11, 21.8], [-1.78, 3.08, 23.02], [-1.78, 5.13, 24.25], [-0.0, 4.1, 26.91], [5.33, 3.08, 28.13], [-1.79, 5.13, 29.37], [5.33, 1.02, 6.53], [-0.0, 6.15, 7.76], [3.55, 2.05, 8.97], [5.33, 1.03, 11.61], [3.56, 0.0, 12.83], [3.56, 2.05, 14.06], [5.33, 1.03, 16.7], [3.56, 0.0, 17.93], [3.56, 2.05, 19.15], [5.33, 1.03, 21.8], [3.56, 0.0, 23.02], [3.56, 2.05, 24.25], [5.33, 1.02, 26.91], [0.0, 6.15, 28.13], [3.56, 2.03, 29.35], [3.55, 4.1, 6.53], [1.77, 3.07, 7.76], [1.77, 5.13, 8.97], [3.56, 4.11, 11.61], [1.78, 3.08, 12.83], [1.78, 5.13, 14.06], [3.56, 4.11, 16.7], [1.78, 3.08, 17.93], [1.78, 5.13, 19.15], [3.56, 4.11, 21.8], [1.78, 3.08, 23.02], [1.78, 5.13, 24.25], [3.56, 4.11, 26.91], [1.78, 3.08, 28.13], [1.79, 5.13, 29.37], [-1.17, 3.17, 65.15], [1.2, 3.18, 63.39], [0.01, 1.12, 61.3], [-1.18, 3.17, 59.59], [1.2, 3.18, 57.82], [0.01, 1.12, 56.05], [-1.17, 3.18, 54.34], [1.2, 3.18, 52.24], [0.02, 1.12, 50.48], [-1.18, 3.17, 47.26], [1.19, 3.17, 45.5], [0.01, 1.12, 43.4], [-1.18, 3.17, 41.69], [1.2, 3.18, 39.92], [0.01, 1.12, 38.14], [-1.17, 3.17, 36.46], [1.21, 3.18, 34.34], [0.02, 1.09, 32.6], [2.38, 5.23, 65.15], [-2.36, 5.23, 63.39], [3.57, 3.18, 61.3], [2.38, 5.23, 59.59], [-2.36, 5.23, 57.82], [3.57, 3.17, 56.05], [2.38, 5.23, 54.34], [-2.36, 5.23, 52.24], [3.57, 3.18, 50.48], [2.38, 5.23, 47.26], [-2.36, 5.23, 45.5], [3.57, 3.17, 43.4], [2.38, 5.23, 41.69], [-2.36, 5.23, 39.92], [3.57, 3.17, 38.14], [2.38, 5.23, 36.45], [-2.35, 5.22, 34.36], [3.58, 3.21, 32.58], [2.38, 1.12, 65.15], [4.76, 1.13, 63.39], [0.01, 5.23, 61.3], [2.38, 1.12, 59.59], [4.75, 1.12, 57.82], [0.01, 5.23, 56.05], [2.38, 1.12, 54.34], [4.76, 1.13, 52.24], [0.02, 5.23, 50.48], [2.38, 1.12, 47.26], [4.75, 1.12, 45.5], [0.01, 5.23, 43.4], [2.38, 1.12, 41.69], [4.75, 1.12, 39.92], [0.01, 5.23, 38.14], [2.39, 1.13, 36.46], [4.75, 1.12, 34.34], [0.0, 5.23, 32.58]], "relaxed_positions_A": [[1.77, 1.02, 6.53], [3.55, 6.15, 7.76], [-0.0, 2.05, 8.97], [1.78, 1.03, 11.61], [0.0, 0.0, 12.83], [0.0, 2.05, 14.06], [1.78, 1.03, 16.7], [0.0, 0.0, 17.93], [0.0, 2.05, 19.15], [1.78, 1.03, 21.8], [0.0, 0.0, 23.02], [0.0, 2.05, 24.25], [1.78, 1.03, 26.89], [-0.0, 0.0, 28.11], [-0.0, 2.07, 29.34], [-0.0, 4.1, 6.53], [5.33, 3.07, 7.76], [-1.78, 5.13, 8.97], [0.0, 4.11, 11.61], [-1.78, 3.08, 12.83], [-1.78, 5.13, 14.06], [0.0, 4.11, 16.7], [-1.78, 3.08, 17.93], [-1.78, 5.13, 19.15], [0.0, 4.11, 21.8], [-1.78, 3.08, 23.02], [-1.78, 5.13, 24.25], [0.0, 4.1, 26.89], [5.33, 3.08, 28.11], [-1.79, 5.13, 29.36], [5.33, 1.02, 6.53], [-0.0, 6.15, 7.76], [3.55, 2.05, 8.97], [5.33, 1.03, 11.61], [3.56, 0.0, 12.83], [3.56, 2.05, 14.06], [5.33, 1.03, 16.7], [3.56, 0.0, 17.93], [3.56, 2.05, 19.15], [5.33, 1.03, 21.8], [3.56, 0.0, 23.02], [3.56, 2.05, 24.25], [5.33, 1.03, 26.89], [-0.0, 6.15, 28.11], [3.56, 2.04, 29.34], [3.55, 4.1, 6.53], [1.77, 3.07, 7.76], [1.77, 5.13, 8.97], [3.56, 4.11, 11.61], [1.78, 3.08, 12.83], [1.78, 5.13, 14.06], [3.56, 4.11, 16.7], [1.78, 3.08, 17.93], [1.78, 5.13, 19.15], [3.56, 4.11, 21.8], [1.78, 3.08, 23.02], [1.78, 5.13, 24.25], [3.56, 4.11, 26.89], [1.78, 3.08, 28.11], [1.78, 5.13, 29.35], [-1.17, 3.17, 65.18], [1.2, 3.18, 63.41], [0.01, 1.12, 61.33], [-1.17, 3.17, 59.62], [1.2, 3.17, 57.85], [0.02, 1.12, 56.08], [-1.17, 3.17, 54.36], [1.2, 3.18, 52.27], [0.02, 1.12, 50.5], [-1.17, 3.17, 47.28], [1.2, 3.17, 45.52], [0.01, 1.12, 43.43], [-1.17, 3.17, 41.71], [1.2, 3.17, 39.94], [0.02, 1.12, 38.17], [-1.16, 3.17, 36.47], [1.2, 3.18, 34.38], [0.02, 1.09, 32.64], [2.39, 5.23, 65.18], [-2.35, 5.23, 63.41], [3.57, 3.18, 61.33], [2.38, 5.23, 59.62], [-2.36, 5.23, 57.85], [3.57, 3.17, 56.08], [2.39, 5.23, 54.36], [-2.35, 5.23, 52.27], [3.58, 3.18, 50.5], [2.38, 5.23, 47.28], [-2.36, 5.23, 45.52], [3.57, 3.17, 43.43], [2.38, 5.23, 41.71], [-2.36, 5.23, 39.94], [3.57, 3.17, 38.17], [2.38, 5.23, 36.46], [-2.35, 5.22, 34.4], [3.58, 3.21, 32.63], [2.39, 1.12, 65.18], [4.76, 1.12, 63.41], [0.01, 5.23, 61.33], [2.38, 1.12, 59.62], [4.76, 1.12, 57.85], [0.02, 5.23, 56.08], [2.39, 1.12, 54.36], [4.76, 1.12, 52.27], [0.02, 5.23, 50.5], [2.38, 1.12, 47.28], [4.75, 1.12, 45.52], [0.01, 5.23, 43.43], [2.38, 1.12, 41.71], [4.76, 1.12, 39.94], [0.02, 5.23, 38.17], [2.39, 1.13, 36.47], [4.76, 1.12, 34.38], [0.0, 5.23, 32.62]], "largest_force_eV_per_A": 0.026}, "notes_on_the_results": {"warnings": ["In r²SCAN's narrower gaps the two crystals' bands overlap, so charge that passes between them may make the offsets too small."]}, "run_times": ["structure search with the learned potential PET-MAD and D3 (114 atoms): 189 s on 16 vCPUs (AMD EPYC).", "r²SCAN+rVV10 potentials and edges of a bulk crystal in our DFT code, 2 runs (3 to 9 atoms): 4 to 9 s each on 16 vCPUs (AMD EPYC).", "HSE06 band edges of a bulk crystal in our DFT code, 2 runs (3 to 9 atoms): 6 to 17 s each on 16 vCPUs (AMD EPYC, Intel Xeon).", "r²SCAN+rVV10 relaxation of a slab in our DFT code, 3 runs (54 to 114 atoms): 78 to 774 s each on 16 vCPUs (Intel Xeon).", "r²SCAN+rVV10 single point of a slab in our DFT code, 3 runs (54 to 114 atoms): 112 to 322 s each on 16 vCPUs (Intel Xeon)."]}